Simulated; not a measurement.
{"film": "amorphous In–Ga–Zn oxide (In:Ga:Zn = 4:1:1)", "defect": "two H in an oxygen vacancy", "series": "Pairs of H in oxygen vacancies in amorphous In–Ga–Zn oxide (In:Ga:Zn = 4:1:1), from site to site", "method": "Plane-wave PAW DFT in our DFT code, at the one k-point (¼, ¼, ¼) and at the film's own fixed lattice. r²SCAN found the structures, with the middle of a smooth cutoff at 330 eV in the searches and then at 540 eV. HSE06, DD-PBE0 and HISS are single points at those structures, at 510 eV. DD-PBE0 has 1/ε∞ = 0.257 of exact exchange, by the film's calculated ε∞, and HISS is a double range-separated hybrid. An even number of electrons was relaxed without spin, and then tested for a lower magnetic state in r²SCAN, but in the hybrids only at saddles with a narrow gap. \"HSE06, relaxed\" is no single point, but has each structure converged again in HSE06. At each charge DFT relaxed starting structures about the site, and for a full shell that stayed there a learned potential proposed more. The lowest form at the site was taken, which needn't be the lowest in the cell. Where hops were searched, it then settled, step by step, into any lower minimum that it reaches with its electrons kept, either over less than 0.2 eV or, if that minimum is no hop away, by a way no higher than its lowest hop. Values are for the settled form unless they say otherwise. At charge 0 only forms with both H on metals were searched, and others may lie lower. At +2, which was searched less widely, the pair is H₂, or one H on metal with a hydroxyl near it. A hop moves an O or H by over 1.5 Å to another site, or changes what an H is bonded to. It keeps any trapped electrons at every minimum and saddle on its way, and in r²SCAN has a barrier back of at least 0.15 eV. Its barrier is r²SCAN's highest saddle over the start, with no zero-point energy or correction for images. Where it has several, those within 0.1 eV of that one were tested too, and some lower ones, as where its prefactor is large. Its rate adds the waiting time over any of them that lengthens the wait by a quarter or more in some method. An untested one may still be the slowest. A rate is along that one way, and counts no time in any minimum but the start. A hop's end may fall further. A single hop may be undone, so these aren't the activation energies of diffusion. Climbing-image nudged elastic bands (NEBs) ran towards the likeliest neighbouring minima. A saddle was sought at each hump, and any that converged was relaxed down both sides, until saddles, or NEBs with no hump, joined the two ends, or a few rounds had run. The lowest hops found are given, with each sort of end in turn. Rates are from harmonic transition-state theory with quantum modes and no thermal expansion, times Skodje and Truhlar's tunnelling factor for a parabolic barrier. A prefactor is one saddle's rate divided by exp(−barrier/kT), so it includes the zero-point energy, which the barrier leaves out. Every method's rate has r²SCAN's prefactor, in which any other mode within 15 cm⁻¹ of zero counts as 15. The modes are the whole cell's, at the lower cutoff. Structures and charges are r²SCAN's. In, Ga and Zn count as bonded to O within 2.65, 2.35 and 2.5 Å, and to H within 2.45, 2.2 and 2.25. A bond to O is broken or made if it passes that by 0.15 Å on both sides. Coordinates are in Å from the O, the vacant site, the H or the middle of two H.", "film's_making": "The film is modelled by 7 cubic, periodic and stoichiometric cells of 174 atoms, with no surface and no hydrogen of their own. A learned potential cooled each from a melt, at 10 K/ps from 1,900 to 700 K, at no pressure. 1 more of this film's cells was dropped for beginning to crystallise. r²SCAN relaxed the cells to zero pressure, though a cube keeps a shear stress of about 1 GPa, and aged them: it put a vacancy (neutral, and +2) or a proton at each O, or a hydride beside each metal atom, relaxed, undid that and relaxed again, and kept any form that was over 0.04 eV lower with no O–O or metal–metal bond. A wider search can still find lower ones. A sputtered or ALD film isn't made so, and its structure may differ.", "known_errors": "At 34 sites r²SCAN's search was repeated with twice the effort and another seed. Of their 50 lowest barriers, 37 stayed within 0.05 eV. The rest moved by a median of 24%, and three several-fold, mostly as the defect began in another form. At the full cutoff and with opposite finite differences, 12 hops' r²SCAN prefactors moved by 0.08 of a decade (root mean square; 20%), but the harmonic approximation itself wasn't tested. Converged again in cells eight times as large, in r²SCAN at the lower cutoff, 61 barriers moved by 0.10 eV (root mean square; 12% of their mean), and most where the defect rearranges the film widely. Nine more had saddles whose filled level lay over r²SCAN's conduction edge or within 0.3 eV of it, and at least four of those ionised. Even with their electrons kept at the defect, the nine fell by 25% on average (17% in HSE06 at those structures), and two by over 75%. At the same structures, 31 r²SCAN barriers differed in VASP by 0.05 eV (root mean square; 6%). Against the RPA at the same structures, 36 barriers of defects with H were on average 12% lower in r²SCAN, and 7 to 8% in HSE06 and DD-PBE0, while HISS's scattered by 12%. For 24 of bare vacancies, the root mean square difference was 5% in HSE06 and DD-PBE0, 10% in r²SCAN and 14% in HISS.", "lab_check": "We found no measured barrier or rate that is known to be this defect's, so these values are unchecked. Models of films' anneals and transistors' drift that were built on like calculations have missed their tests against measurements.", "cell": {"atoms": "In48 Ga12 Zn12 O102", "side_Å": 13.16, "film's_density_g/cm³": 6.37}, "site": "cell 1, site 98 (In4), an O that was chosen at random, apart from its cell's others", "charges": [{"charge": "0", "start": {"vacant_O_site_in_the_perfect_film": {"its_metals_(and_how_many_O_each_has)": "In at 2.12 Å (5 O), In at 2.15 Å (5 O), In at 2.17 Å (5 O), In at 2.20 Å (5 O)", "Bader_charge_e": -1.29, "electron's_potential_energy_over_the_mean_at_O_eV": -0.23}, "hydrogen_is": "two H on metals", "hydrogen": [{"nearest_O_Å": 2.619, "its_metals": "In at 2.05 Å (4 O), In at 2.06 Å (4 O), In at 2.32 Å (5 O)", "other_H_Å": 2.7, "Bader_charge_e": -0.52}, {"nearest_O_Å": 2.472, "other_H_Å": 2.7, "Bader_charge_e": -0.45}]}, "search": "91 relaxations at neighbouring places, 42 NEBs and 51 saddles", "ionising": "It can give electrons to the conduction band, as it becomes one H on metal and a hydroxyl. In r²SCAN the lowest such way found has its top 1.36 eV over the start. That is only an upper bound, and has no rate, since the band lies well over its true edge at this k-point.", "hops": [{"hop": "H moves among the metals", "saddles_on_the_way": 3, "H_moves_Å": [0.37, 2.98], "film's_change": {"furthest_move": "Zn by 1.52 Å", "move_over_0.5_Å": "2 Zn, 2 In and 6 O", "bonds_broken": "9 In–O and 3 Zn–O", "bonds_made": "6 In–O and 4 Zn–O"}, "saddle": {"its_unstable_mode_moves_most": "O", "hydrogen": [{"nearest_O_Å": 2.497, "its_metals": "In at 1.91 Å (4 O), In at 2.15 Å (4 O), In at 2.29 Å (4 O)", "other_H_Å": 4.145, "Bader_charge_e": -0.5}, {"nearest_O_Å": 2.45, "its_metals": "Zn at 1.73 Å (3 O), In at 1.99 Å (4 O)", "other_H_Å": 4.145, "Bader_charge_e": -0.43}], "moving_O's_metals": "In at 2.11 Å (4 O), In at 2.13 Å (5 O), In at 2.36 Å (6 O)", "imaginary_wavenumber_cm⁻¹": 94}, "end": {"hydrogen_is": "two H on metals", "hydrogen": [{"nearest_O_Å": 2.567, "its_metals": "In at 1.93 Å (4 O), In at 2.12 Å (4 O), In at 2.38 Å (4 O)", "other_H_Å": 4.771, "Bader_charge_e": -0.5}, {"nearest_O_Å": 2.537, "its_metals": "Zn at 1.69 Å (3 O), In at 2.13 Å (5 O)", "other_H_Å": 4.771, "Bader_charge_e": -0.45}]}, "end_over_the_start_eV": {"r²SCAN": 0.37, "HSE06": 0.4, "DD-PBE0": 0.4, "HISS": 0.56, "HSE06, relaxed": 0.4}, "barrier_eV": {"r²SCAN": 0.57, "HSE06": 0.68, "DD-PBE0": 0.69, "HISS": 0.96, "HSE06, relaxed": 0.67}, "barrier's_range_across_methods": {"eV": 0.38, "percent_of_their_mean": 54}, "repeats": [{"method": "Exact exchange with RPA correlation in our DFT code, on r²SCAN's orbitals, with a screening cutoff of 200 eV and at the same k-point and structures. The program warns of so coarse a mesh, but in one InGaZnO₄ cell a 2×2×2 one moved a level and two barriers by under 0.01 eV (about 1% of a barrier).", "barrier_eV": 0.66}], "zero-point_change_eV": -0.08, "rates": {"100 °C": {"prefactor_THz": 180.0, "log10_of_the_rate_per_second": {"r²SCAN": 6.5, "HSE06": 5.1, "DD-PBE0": 4.9, "HISS": 1.3, "HSE06, relaxed": 5.2}, "range_in_decades": 5.2, "H's_rate_over_D's": 1.0}, "250 °C": {"prefactor_THz": 130.0, "log10_of_the_rate_per_second": {"r²SCAN": 8.6, "HSE06": 7.5, "DD-PBE0": 7.4, "HISS": 4.9, "HSE06, relaxed": 7.7}, "range_in_decades": 3.7, "H's_rate_over_D's": 1.0}, "400 °C": {"prefactor_THz": 110.0, "log10_of_the_rate_per_second": {"r²SCAN": 9.7, "HSE06": 8.9, "DD-PBE0": 8.8, "HISS": 6.9, "HSE06, relaxed": 9.0}, "range_in_decades": 2.9, "H's_rate_over_D's": 1.0}}}, {"hop": "from two H on metals to one H on metal and a hydroxyl", "saddles_on_the_way": 3, "H_moves_Å": [1.8, 0.25], "film's_change": {"furthest_move": "In by 1.25 Å", "move_over_0.5_Å": "2 In, 4 O and 1 Zn", "bonds_broken": "6 In–O and 1 Zn–O", "bonds_made": "4 In–O, 2 Ga–O and 2 Zn–O"}, "saddle": {"its_unstable_mode_moves_most": "H", "hydrogen": [{"nearest_O_Å": 1.346, "next_O_Å": 2.37, "between_those_O_Å": 3.0, "nearest_O's_metals": "In at 2.07 Å (5 O), In at 2.14 Å (4 O), In at 2.34 Å (6 O)", "its_metals": "In at 2.06 Å (4 O), In at 2.13 Å (4 O)", "other_H_Å": 3.284, "Bader_charge_e": -0.02}, {"nearest_O_Å": 2.53, "its_metals": "In at 1.98 Å (4 O), In at 2.05 Å (4 O), In at 2.09 Å (4 O)", "other_H_Å": 3.284, "Bader_charge_e": -0.49}], "atoms_within_3.5_Å_of_the_moving_H_xyz": "H 0.00 0.00 0.00; O -1.26 -0.47 0.05; In 1.57 0.35 1.29; In 0.10 -2.13 0.05; O -0.24 2.24 -0.73; In -1.98 1.66 0.70; In 0.37 1.05 -2.44; O 0.59 -1.59 2.11; O -1.02 1.20 2.53; In -2.56 -0.65 -1.54; H 2.05 -2.53 -0.43; O -1.30 -0.02 -3.02; O 0.01 -2.57 -2.08; O 2.11 2.35 1.04; O 1.97 -0.41 -2.84", "imaginary_wavenumber_cm⁻¹": 1420}, "end": {"hydrogen_is": "one H on metal and a hydroxyl", "hydrogen": [{"nearest_O_Å": 0.993, "next_O_Å": 1.81, "between_those_O_Å": 2.74, "nearest_O's_metals": "In at 2.08 Å (4 O), In at 2.30 Å (4 O), In at 2.40 Å (6 O)", "other_H_Å": 4.378, "Bader_charge_e": 0.57}, {"nearest_O_Å": 2.326, "its_metals": "In at 1.80 Å (4 O), In at 2.07 Å (4 O), In at 2.24 Å (4 O)", "other_H_Å": 4.378, "Bader_charge_e": -0.46}], "trapped_electrons": {"of_the_highest_filled_level": "In with 4 O has 17% (and gains 0.65 e), In with 4 O has 10% (and gains 0.31 e)", "closest_of_those_metals": "In–In at 2.91 Å, against 3.23 in the perfect film"}}, "end_over_the_start_eV": {"r²SCAN": 0.58, "HSE06": 0.53, "DD-PBE0": 0.56, "HISS": 0.93, "HSE06, relaxed": 0.52}, "barrier_eV": {"r²SCAN": 1.35, "HSE06": 1.49, "DD-PBE0": 1.53, "HISS": 2.01, "HSE06, relaxed": 1.47}, "barrier's_range_across_methods": {"eV": 0.66, "percent_of_their_mean": 42}, "zero-point_change_eV": -0.16, "rates": {"100 °C": {"prefactor_THz": 67000.0, "log10_of_the_rate_per_second": {"HSE06": -3.3, "DD-PBE0": -3.8, "HISS": -10.3, "HSE06, relaxed": -3.0}, "range_in_decades": 7.3, "H's_rate_over_D's": 5.3}, "250 °C": {"prefactor_THz": 11000.0, "log10_of_the_rate_per_second": {"HSE06": 1.7, "DD-PBE0": 1.3, "HISS": -3.3, "HSE06, relaxed": 1.9}, "range_in_decades": 5.2, "H's_rate_over_D's": 2.3}, "400 °C": {"prefactor_THz": 5700.0, "log10_of_the_rate_per_second": {"HSE06": 4.6, "DD-PBE0": 4.3, "HISS": 0.7, "HSE06, relaxed": 4.8}, "range_in_decades": 4.1, "H's_rate_over_D's": 1.9}}, "notes": ["At the saddle, in r²SCAN, the highest filled level lies over the conduction edge or within 0.3 eV of it, so in a larger cell the band may take its electrons.", "At the end, in r²SCAN, the highest filled level lies over the conduction edge or within 0.3 eV of it, so in a larger cell the band may take its electrons.", "Its prefactor is unusually large, as the modes are much softer at the saddle. The harmonic rate may be too high, or another of its saddles may limit it."]}, {"hop": "from two H on metals to H₂", "saddles_on_the_way": 3, "H_moves_Å": [4.56, 2.74], "film's_change": {"furthest_move": "In by 1.34 Å", "move_over_0.5_Å": "2 In, 5 O and 1 Zn", "bonds_broken": "6 In–O and 1 Zn–O", "bonds_made": "5 In–O and 2 Zn–O"}, "saddle": {"its_unstable_mode_moves_most": "H", "hydrogen": [{"nearest_O_Å": 2.391, "its_metals": "In at 1.91 Å (4 O), In at 2.13 Å (4 O)", "other_H_Å": 1.029, "Bader_charge_e": -0.21}, {"nearest_O_Å": 2.307, "other_H_Å": 1.029, "Bader_charge_e": -0.22}], "imaginary_wavenumber_cm⁻¹": 706}, "end": {"hydrogen_is": "H₂", "hydrogen": [{"nearest_O_Å": 1.97, "other_H_Å": 0.755, "Bader_charge_e": 0.05}, {"nearest_O_Å": 2.54, "other_H_Å": 0.755, "Bader_charge_e": -0.08}], "trapped_electrons": {"of_the_highest_filled_level": "In with 4 O has 21% (and gains 0.68 e), In with 4 O has 10% (and gains 0.34 e)", "closest_of_those_metals": "In–In at 2.97 Å, against 3.62 in the perfect film"}}, "end_over_the_start_eV": {"r²SCAN": -0.16, "HSE06": 0.1, "DD-PBE0": 0.13, "HISS": 0.66, "HSE06, relaxed": 0.04}, "barrier's_range_across_methods": {"eV": 0.59, "percent_of_their_mean": 31}, "zero-point_change_eV": -0.11, "rates": {"100 °C": {"prefactor_THz": 3800.0, "log10_of_the_rate_per_second": {"HSE06": -9.3, "DD-PBE0": -9.9, "HISS": -15.0, "HSE06, relaxed": -9.2}, "range_in_decades": 5.9, "H's_rate_over_D's": 1.6}, "250 °C": {"prefactor_THz": 2100.0, "log10_of_the_rate_per_second": {"HSE06": -2.4, "DD-PBE0": -2.9, "HISS": -6.5, "HSE06, relaxed": -2.3}, "range_in_decades": 4.2, "H's_rate_over_D's": 1.5}, "400 °C": {"prefactor_THz": 1700.0, "log10_of_the_rate_per_second": {"HSE06": 1.4, "DD-PBE0": 1.1, "HISS": -1.8, "HSE06, relaxed": 1.5}, "range_in_decades": 3.3, "H's_rate_over_D's": 1.4}}, "notes": ["At the saddle, in r²SCAN, the highest filled level lies over the conduction edge or within 0.3 eV of it, so in a larger cell the band may take its electrons.", "At the end, in r²SCAN, the highest filled level lies over the conduction edge or within 0.3 eV of it, so in a larger cell the band may take its electrons.", "Its prefactor is unusually large, as the modes are much softer at the saddle. The harmonic rate may be too high, or another of its saddles may limit it."]}]}], "note_on_the_runs": "A run of rough relaxations has up to four, with the time of all and the steps of the longest.", "run_times": ["rough r²SCAN relaxations of a search, in our DFT code, 24 runs (175 atoms): 304 to 842 s each on 8 vCPUs (AMD EPYC, Intel Xeon).", "rough r²SCAN bands, with their saddles and descents, in our DFT code, 42 runs (175 atoms): 100 to 2,993 s each on 8 vCPUs (AMD EPYC, Intel Xeon).", "r²SCAN saddle search and single point, in our DFT code, 4 runs (175 atoms): 394 to 708 s each on 8 vCPUs (AMD EPYC).", "single points in HSE06, DD-PBE0, HISS, with the search for lower states, in our DFT code, 6 runs (175 atoms): 42 to 104 s each on one H200.", "HSE06 saddle search and single point, in our DFT code, 3 runs (175 atoms): 32 to 45 s each on one H200.", "r²SCAN relaxation and single point, in our DFT code, 3 runs (175 atoms): 287 to 321 s each on 8 vCPUs (AMD EPYC).", "HSE06 relaxation and single point, in our DFT code, 3 runs (175 atoms): 26 to 40 s each on one H200.", "the whole cell's rough r²SCAN force constants, by finite differences, in our DFT code, 4 runs (175 atoms): 196 to 229 s each on one H200.", "single point with r²SCAN, then the RPA, in our DFT code, 2 runs (175 atoms): 98 to 99 s each on one H200."]}